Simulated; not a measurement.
{"title": "Si dissolved in Ta₅N₆", "series": ["Guests in Ta₅N₆, between the sites", "Guests in Ta₅N₆, on the N site", "Guests in Ta₅N₆, on the Ta site", "Si in conducting nitrides, between the sites", "Si in conducting nitrides, on a metal's site", "Si in conducting nitrides, on a non-metal's site"], "method": "Plane-wave PAW DFT in our DFT code, in a neutral periodic cell of the ideal crystal, of fixed size, at 0 K, with no zero-point energy or spin–orbit coupling. The learned potentials PET-MAD-S 1.6 and PET-OMat-S 1.0 proposed starting structures, and give none of the values. r²SCAN relaxed them with quicker settings: a 2×2×1 k-mesh, a smearing of 0.2 eV, coarser grids, larger cores for a host's late metals, and plane waves that fade out around 390 eV. r²SCAN's energies are single points at those structures, on a 7×7×3 mesh (interpolated from a coarser one) with that cutoff at 510 eV and a search for lower electronic and magnetic states, and are extrapolated from a smearing of 0.1 eV to none. PBEsol, RPBE and optB86b-vdW gave single points on the coarse mesh, with spin only where r²SCAN has moments and with those structures stretched to each one's own lattice, and take r²SCAN's correction for the mesh. Tantalum has 13 valence electrons.", "definitions": "A solution energy is that of putting one guest atom in the crystal, and is positive where that costs energy. The guest comes from diamond-cubic Si. A removed host atom joins its own pure element (body-centred cubic Ta; N₂ gas), so energies for different sites aren't for one equilibrium. A relaxation volume is by how much the defect would swell the crystal at a fixed shape (which the bulk modulus also assumes), from the cell's pressure. The strain energy is roughly what that swelling would take off the solution energy, and hasn't been taken off.", "known_errors": "These solution energies haven't been checked against measurements. In tests, a final mesh 1.6 times as dense moved 9 solution energies by 0.03 eV on average (0.9% of their size, and 0.06 eV at most). Cells of twice the size moved 15 solution energies by 0.05 eV on average (1.4% of their size, and 0.19 eV at most). VASP in our DFT code's place moved 9 solution energies by 0.01 eV on average (0.3% of their size, and 0.03 eV at most).", "host": {"name": "Ta₅N₆", "structure": "Nb₅N₆ type, with ordered metal vacancies", "space_group": "P6_3/mcm (193)", "r²SCAN lattice constants, Å": [5.186, 5.186, 10.42], "r²SCAN bulk modulus, GPa": 306, "supercell": "176 sites, at least 10.37 Å from their images", "formation energy, eV per atom": {"r²SCAN": -1.3, "PBEsol": -1.31, "RPBE": -0.93, "optB86b-vdW": -1.3}, "r²SCAN mean Bader charges, e": {"Ta": 2.05, "N": -1.71}}, "sites": {"on the Ta site": {"solution energy, eV": {"against pure Ta": {"r²SCAN": 1.98, "PBEsol": 1.78, "RPBE": 1.86, "optB86b-vdW": 1.93}}, "agreement": "r²SCAN, PBEsol, RPBE and optB86b-vdW put it from 1.78 to 1.98 eV, a spread of 10% of r²SCAN's value.", "in r²SCAN": {"guest's nearest atoms' distances, Å": {"N": [1.96, 1.96, 1.96, 1.96, 1.96, 1.96]}, "guest's Bader charge, e": 3.04, "guest's Bader volume, Å³": 3.5, "guest's moment, μB": 0.0, "relaxation volume, Å³": -5.2, "those distances in the perfect crystal, Å": {"N": [2.13, 2.13, 2.13, 2.13, 2.13, 2.13]}, "guest's distance from the site, Å": 0.0, "largest move of a host atom, Å": 0.17, "strain energy of the fixed cell, eV": 0.01, "atoms around the guest (x y z from it, Å)": "N -1.57 0.05 -1.18; N 0.74 -1.38 -1.18; N -0.83 1.33 1.18; N -0.74 -1.39 1.18; N 1.57 0.05 1.18; N 0.83 1.33 -1.18; Ta 0.00 -2.96 0.00; Ta 2.57 1.48 0.00; Ta -2.56 1.48 0.00; Ta -0.83 1.54 -2.58; Ta -0.91 -1.49 -2.58; Ta -1.75 -0.05 2.58; Ta 1.75 -0.05 -2.58; Ta 0.83 1.54 2.58; Ta 0.92 -1.49 2.58", "each Wyckoff site's energy over the lowest, with the quicker settings, eV": [["4d", 0.0], ["6g", 2.19]]}}, "on the N site": {"solution energy, eV": {"against pure N": {"r²SCAN": 4.5, "PBEsol": 4.46, "RPBE": 3.86, "optB86b-vdW": 4.5}}, "agreement": "r²SCAN, PBEsol, RPBE and optB86b-vdW put it from 3.86 to 4.50 eV, a spread of 14% of r²SCAN's value.", "in r²SCAN": {"guest's nearest atoms' distances, Å": {"N": [1.73]}, "guest's Bader charge, e": 0.53, "guest's Bader volume, Å³": 10.6, "guest's moment, μB": 0.0, "relaxation volume, Å³": 6.5, "those distances in the perfect crystal, Å": {"Ta": [2.13, 2.13, 2.18, 2.18, 2.19], "N": [2.68]}, "guest's distance from the site, Å": 1.18, "largest move of a host atom, Å": 0.63, "strain energy of the fixed cell, eV": 0.02, "atoms around the guest (x y z from it, Å)": "N -1.38 1.02 0.24; N -1.66 -1.66 0.55; Ta 1.84 -1.46 -0.59; Ta 1.88 1.41 -0.60; Ta 0.12 1.51 1.95; Ta 0.09 -1.58 1.95; N 0.16 1.53 -1.99; N 0.15 -1.62 -2.00; Ta -2.41 -0.07 1.88; Ta -0.80 2.94 -0.60; N 0.98 2.97 0.60; N -2.54 -0.05 -1.98; N 0.95 -3.05 0.59; Ta -0.72 -3.12 -0.71; N 2.67 -0.04 -1.99; Ta 2.80 -0.04 1.83; N 1.06 -0.04 3.18; Ta 0.95 -0.04 -3.33"}}, "added, as an interstitial": {"solution energy, eV": {"r²SCAN": 3.07, "PBEsol": 2.4, "RPBE": 3.1, "optB86b-vdW": 2.6}, "agreement": "r²SCAN, PBEsol, RPBE and optB86b-vdW put it from 2.40 to 3.10 eV, a spread of 23% of r²SCAN's value.", "in r²SCAN": {"form": "The guest lies off the sites, 2.18 Å from the nearest.", "guest's nearest atoms' distances, Å": {"N": [1.92, 1.92, 1.93, 1.93, 1.93, 1.93]}, "guest's Bader charge, e": 3.04, "guest's Bader volume, Å³": 3.2, "guest's moment, μB": 0.0, "relaxation volume, Å³": 2.5, "atoms around the guest (x y z from it, Å)": "N -0.78 -1.36 1.11; N 0.78 1.36 -1.12; N 1.57 0.00 1.12; N -1.57 0.00 -1.12; N -0.79 1.36 1.12; N 0.79 -1.36 -1.12; Ta 0.85 -1.46 2.63; Ta -1.69 0.00 2.63; Ta 1.69 0.00 -2.63; Ta 0.85 1.47 2.63; Ta -0.85 1.46 -2.63; Ta -0.85 -1.47 -2.63; Ta 0.00 -3.13 0.00; Ta 0.00 3.13 0.00; Ta 2.71 1.57 0.00; Ta -2.72 -1.57 0.00; Ta 2.72 -1.57 0.00; Ta -2.72 1.57 0.00", "strain energy of the fixed cell, eV": 0.0}}}, "notes_on_the_results": {"doubts": ["In r²SCAN this ideal crystal would gain by forming vacancies at any chemical potentials, so a real one probably differs from it, and nothing is given for an equilibrium."]}, "run_times": ["r²SCAN relaxation of the perfect supercell, in our DFT code (176 atoms): 78 s on 16 vCPUs (AMD EPYC).", "r²SCAN single points at the full cutoff, on the fine mesh with a search for lower electronic states, and on the coarse mesh, in our DFT code, 6 runs (176 to 177 atoms): 451 to 4,239 s each on 32 vCPUs (AMD EPYC, Intel Xeon).", "single points in PBEsol, RPBE, optB86b-vdW, in our DFT code, 4 runs (176 to 177 atoms): 136 to 875 s each on 8 vCPUs (AMD EPYC, AMD EPYC 9755).", "relaxations of a reference crystal or molecule in each functional, in our DFT code, 8 runs (1 to 22 atoms): 5 to 45 s each on 8 vCPUs (AMD EPYC).", "a search for single sites' forms with the learned potential PET-MAD-S 1.6, which only proposes structures, 2 runs (176 atoms): 154 to 444 s each on 4 vCPUs (AMD EPYC).", "r²SCAN relaxations of one site, in our DFT code, 2 runs (176 atoms): 229 to 297 s each on 8 vCPUs (AMD EPYC).", "a search for forms and paths with the learned potential PET-MAD-S 1.6, which only proposes structures (177 atoms): 5,311 s on 8 vCPUs (AMD EPYC).", "a stretch of the search for the lowest path, which is many r²SCAN relaxations and elastic bands, in our DFT code, 15 runs (177 atoms): 5 to 4,455 s each on 16 vCPUs (AMD EPYC, Intel Xeon).", "a search for forms and paths with the learned potential PET-OMat-S 1.0, which only proposes structures (177 atoms): 6,147 s on 8 vCPUs (Intel Xeon).", "single points in HSE06, in our DFT code (177 atoms): 55 s on one H100."]}